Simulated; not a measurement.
{"property": "nucleation of a metal on a surface: a small cluster", "metal": "Sb", "atoms": 3, "substrate": "Mo(110), with half a layer of O in threefold hollows (2×1)", "series": ["Sb clusters on Mo(110), with half a layer of O in threefold hollows (2×1), by the number of atoms", "Clusters of 3 atoms on Mo(110), with half a layer of O in threefold hollows (2×1), by the metal", "Clusters of 3 Sb atoms, by the substrate"], "slab": "The slab was cut from the bulk crystal, with 4 atomic layers. The lowest 2 are held at the bulk's places. Its cell has 72 atoms. The pattern of O is borrowed from W(110).", "method": "Plane-wave PAW DFT, with a dipole correction, a 3×3 k-mesh and 0.15 eV of Gaussian smearing, from which the energies are extrapolated to none. r²SCAN+rVV10 (cutoff 570 eV) chose the structures. RPBE (510 eV) and PBEsol (510 eV) relaxed those again wherever they give a value, with no wider search. All are on r²SCAN+rVV10's lattice. In the DFT code each final energy had a search for lower electronic states with collinear spins, which doesn't try every magnetic order. There is no spin–orbit, zero-point or thermal term, and no vibrations were calculated. The free atom is in each method's lowest state, which needn't be the real atom's.", "search": "The learned potentials PET-MAD-S v1.6.0 and PET-OMat-S v1.0.0 (with D3) and a third one relaxed 530 random, grown and altered starts, and any that split or came within 4.3 Å of its periodic image was dropped. r²SCAN+rVV10 at 450 eV on a 2×2 k-mesh shifted off Γ began to relax 9 of their low structures, and went on with 2, of which 1 had the full settings. A potential also chose some of the relaxations' steps, but every structure here ends on DFT's own forces (at most 0.06 eV/Å, or 0.08 in the other relaxed methods).", "definitions": "On the learned potentials most of this metal's clusters break bonds of this surface, so flat and heaped ones aren't compared. The energies are of the lowest structure that was met by relaxing clusters onto the surface, and include any reaction, so the binding against free atoms is only a lower bound. A positive binding is a gain.", "known_errors": "This method missed our own marks against measurements. In r²SCAN+rVV10, dimers' binding on metals had a median error of 47% (0.09 eV; always guessing the measured median gives 34%), too strong in 6 of 14, with the right sign in 10 of 11 changes over 0.1 eV. Lone atoms' binding, nearly all on metals, had a median error of 26% (0.53 eV; always guessing the measured median gives 15%), too strong in 21 of 26, with the right sign in 48 of 62 changes over 0.1 eV. Whether the flat cluster of six is the lower gave the observed wetting in 50 of 59 pairs, and wrongly said 'wets' in 9 and 'does not wet' in 0, while guessing that metals alone are wetted gets 50. No nitride, silica or passivated face was among these. A search of twice the effort from another seed, on 5 random pairs of this sort, ended over 0.1 eV lower for 3 of 10 structures and as much higher for 1 (by at most 0.6 eV, or 4% of that one's binding against free atoms).", "doubts": ["Some of these results are doubtful; see the notes after them."], "energies_eV": {"binding per atom, against lone adatoms": {"r²SCAN+rVV10": 0.42, "RPBE": 0.42, "PBEsol": 0.44}, "binding per atom, against free atoms": {"r²SCAN+rVV10": 3.72, "RPBE": 2.96, "PBEsol": 4.03}}, "agreement_on_the_sign": {"binding per atom, against lone adatoms": "all 3 methods agree"}, "structures_in_r²SCAN+rVV10": {"surface_cell_ang": [[10.89, 0.0], [-3.63, 10.27]], "lowest": {"shape": "planar", "distances_between_neighbours_ang": [3.0, 3.12], "each_atom's_nearest_in_the_slab_ang": ["Mo 2.81, Mo 2.82, Mo 3.00, O 3.11", "Mo 2.76, Mo 2.78, Mo 2.98, Mo 3.03", "Mo 2.77, Mo 2.81, Mo 2.89, O 3.08"], "heights_over_the_clean_slab's_highest_atom_but_H_ang": [1.14, 0.97, 1.06], "slab_bonds_parted": {"Mo–O": 7}, "largest_move_of_a_slab_atom_but_H_ang": 2.82, "bader_charge_e": -0.46, "atoms'_Hirshfeld_moments_muB": [0.0, 0.0, 0.0], "moment_of_the_cell_muB": 0.0, "work_function_eV": 5.2, "binding_within_the_cluster_lifted_off_and_frozen_eV": 3.27, "binding_of_that_frozen_cluster_to_the_slab_eV": 7.91, "distance_to_its_periodic_image_ang": 6.0, "atoms_from_its_middle_ang": ["Sb -1.16 -0.35 0.08", "Sb -0.04 2.56 -0.09", "Sb 1.20 -2.20 0.00"], "nearest_slab_atoms_ang": ["Mo 0.88 3.83 -2.35", "Mo -0.07 -1.36 -2.31", "Mo -1.01 1.16 -2.29", "Mo 2.64 -1.25 -2.21", "Mo 0.82 -3.93 -2.28", "Mo 1.71 1.28 -2.14", "Mo -2.74 -1.50 -2.19", "Mo -1.90 3.73 -2.18", "O 2.18 -4.92 -1.07", "O -4.07 -0.53 -1.01", "O 3.15 2.14 -0.99"]}}, "lone_adatom": {"binding_against_the_free_atom_eV": {"r²SCAN+rVV10": 3.31, "RPBE": 2.54, "PBEsol": 3.6}, "in_r²SCAN+rVV10": {"each_atom's_nearest_in_the_slab_ang": ["Mo 2.72, Mo 2.76, Mo 2.82, O 2.96"], "heights_over_the_clean_slab's_highest_atom_but_H_ang": [1.06], "largest_move_of_a_slab_atom_but_H_ang": 0.19, "bader_charge_e": -0.05, "atoms'_Hirshfeld_moments_muB": [0.0], "moment_of_the_cell_muB": 0.0, "work_function_eV": 5.12}}, "free_atom's_unpaired_electrons": {"r²SCAN+rVV10": 3.0, "RPBE": 3.0, "PBEsol": 3.0}, "clean_slab_in_r²SCAN+rVV10": {"work_function_eV": 5.16}, "other_runs": "Those of the lone adatom, the clean slab and the other references are in this pair's record of two atoms, and each smaller cluster's in its own.", "notes_on_the_results": {"doubts": ["On the learned potentials, bonds of the slab parted under 53% of the clusters of four that were let down on it. Such structures are many, so a lower one may well have been missed, for the lone adatom too."]}, "run_times": ["relaxations with a learned potential, and not DFT, 2 runs (75 atoms): 7 to 17 s each on one shared H100.", "search for a cluster's structures on the learned potential PET-MAD-S v1.6.0 (75 atoms): 737 s on 8 vCPUs (AMD EPYC).", "search for a cluster's structures on the learned potential PET-OMat-S v1.0.0 (75 atoms): 1,273 s on 8 vCPUs (AMD EPYC).", "r²SCAN+rVV10 points of a first look at a cluster, in the DFT code, 5 runs (75 atoms): 10 to 12 s each on one H100.", "r²SCAN+rVV10 points of a first look at a cluster (first steps chosen on PET-MAD-S v1.6.0, corrected to them), in the DFT code, 3 runs (75 atoms): 18 to 21 s each on one H100.", "r²SCAN+rVV10 points of a first look at a cluster (first steps chosen on PET-OMat-S v1.0.0, corrected to them), in the DFT code (75 atoms): 17 s on one H100.", "r²SCAN+rVV10 points that relax a cluster (first steps chosen on PET-MAD-S v1.6.0, corrected to them), in the DFT code, 2 runs (75 atoms): 28 to 29 s each on one H100.", "r²SCAN+rVV10 points that relax a cluster, with the search for lower states (first steps chosen on PET-MAD-S v1.6.0, corrected to them), in the DFT code (75 atoms): 60 s on one H100.", "RPBE points that relax a cluster, with the search for lower states (first steps chosen on PET-MAD-S v1.6.0, corrected to them), in the DFT code (75 atoms): 36 s on one H100.", "PBEsol points that relax a cluster, with the search for lower states (first steps chosen on PET-MAD-S v1.6.0, corrected to them), in the DFT code (75 atoms): 31 s on one H100.", "r²SCAN+rVV10 single points of a cluster lifted off its slab, with the search for lower states, in the DFT code (3 atoms): 13 s on one H100."]}